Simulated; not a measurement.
{"material": "P31c Si₃N₄(10-10) on Pm-3m Ca₃PN(110)", "family": "junctions of semiconductors and insulators", "design": {"substrate": "Ca3PN", "film": "Si3N4 P31c", "fit": 1}, "method": "One abrupt interface between two stoichiometric slabs in vacuum, at 0 K, with the film strained to the substrate. Indices are on the axes of each space group's standard setting. Each crystal was relaxed beforehand in r²SCAN+rVV10 in VASP. The learned potential PET-MAD ranked its faces and endings, and with D3 chose the arrangement, and but for magnetic metals and some other magnets set the film's thinning and inner displacements and each slab's far face, which DFT holds as they are. r²SCAN+rVV10 in our DFT code (PAW, 480 eV, dipole correction) relaxed up to 6 Å on each side of the interface, and the same atoms of each slab alone, for up to three pairs of endings. The values are those of the pair with the highest work of separation less the cost of its two cuts, which is the potential's less what the bare slabs gain in DFT. Band edges are those of the unstrained bulk crystals in HSE06, plus any spin–orbit shift from r²SCAN in VASP, lined up by the atoms' potentials in each slab's middle, and followed to the interface along any field there.", "check_against_measurements": {"summary": "The valence offsets were compared with published measurements on 103 pairs, whatever face was measured, and the conduction offsets on 40, many of them derived from measured gaps. They were 0.91 and 0.93 eV off (root mean square). Half of the valence offsets were within 0.38 eV, but 19 missed by over 1 eV, and the worst by 3.9 eV. Sorted afterwards, those with a face that is said to be made neutral by a partly filled plane, or with a warning of a field, did no better than predicting no change, and those with a gap of over 6 eV were about 1.2 eV off. The work and the dipole are unchecked. About a fifth of the library was added after this comparison: most of its magnets, ordered alloys and semimetals, every crystal of over 24 atoms, and those with Pr, Nd or a noble gas.", "properties": {"valence offset": {"bar": "missed, with a mean error in a change of 0.92 eV, against a bar of 0.35 and 1.76 for predicting no change", "least_change_taken_as_resolved": "0.95 eV"}, "conduction offset": {"bar": "missed, with a mean error in a change of 0.70 eV, against a bar of 0.35 and 1.42 for predicting no change", "least_change_taken_as_resolved": "0.95 eV"}}}, "warnings": ["Only those faces of Si₃N₄ that have small cells were tried, so it may have one of lower energy.", "Nothing tests how far the two crystals would react in time, or whether this interface could be grown. Other faces, endings or oxygen contents can give very different values."], "caution": "Some of these results are doubtful; see the notes after them.", "substrate": {"formula": "Ca3PN", "space_group": "Pm-3m", "lattice_lengths_A": [4.697, 4.697, 4.697], "face": "(110)", "cells_in_the_ending": 1, "outer_planes_before_relaxing": "Ca, CaPN at 1.7 Å (the cut goes through a plane of Ca₂, and leaves it partly filled, with Ca)", "on_the_relaxed_bare_face": "each element's outermost atom lies at a depth of 0.0 Å for Ca, 1.0 Å for N and 1.3 Å for P", "hse06_gap_eV": 1.62, "r2scan_rvv10_gap_without_spin_orbit_coupling_eV": 1.11, "spin_orbit_coupling_included": false, "bare_ionisation_energy_eV": 2.18, "bare_electron_affinity_eV": 0.56}, "film": {"formula": "Si3N4", "space_group": "P31c", "lattice_lengths_A": [7.744, 7.744, 5.614], "face": "(10-10)", "cells_in_the_ending": 1, "outer_planes_before_relaxing": "Si, SiN at 0.7 Å, N₄ at 1.2 Å, Si at 1.7 Å (the cut goes through a plane of Si₂, and leaves it partly filled, with Si)", "on_the_relaxed_bare_face": "each element's outermost atom lies at a depth of 0.0 Å for Si and 0.1 Å for N", "note": "The lattice lengths are the unstrained crystal's, and the bare levels the strained film's.", "hse06_gap_eV": 6.14, "r2scan_rvv10_gap_without_spin_orbit_coupling_eV": 5.31, "spin_orbit_coupling_included": false, "bare_ionisation_energy_eV": 6.48, "bare_electron_affinity_eV": 0.33}, "fit": "3 cells of Si₃N₄(10-10) on 4 of Ca₃PN(110), with [1-213] along [001], in 124.8 Å² and 392 atoms; the film is strained by −0.9% and −3.4% in the plane and +1.4% along its normal", "values": {"valence_offset_eV": -3.01, "conduction_offset_eV": 1.52, "work_of_separation_J_per_m2": 2.69, "shortest_distance_across_A": 1.65, "interface_dipole_eV": 1.29, "alignment": "straddling (type I), with the lower conduction edge in Ca₃PN and the higher valence edge in Ca₃PN"}, "standard_errors": {"valence_offset_eV": 0.08, "conduction_offset_eV": 0.08, "interface_dipole_eV": 0.08}, "definitions": {"valence_offset_eV": "The film's valence edge less the substrate's.", "conduction_offset_eV": "The film's conduction edge less the substrate's.", "work_of_separation_J_per_m2": "The energy to part the interface into two relaxed slabs, with the film still strained.", "shortest_distance_across_A": "The shortest distance between an atom of the substrate and one of the film.", "interface_dipole_eV": "How far joining raises the film's levels against the substrate's, from where a common vacuum level puts them.", "standard_errors": "Rough allowances for tied endings, a field in a slab, charge in r²SCAN's bands or a semimetal's gap on the k-mesh. They aren't statistical, and leave out the method's own error."}, "search": ["the learned potential PET-MAD, with D3's dispersion, relaxed 32 placings of 2 pairs of endings, and has a work of separation of 2.90 J/m² for this one", "Ca₃PN ends, before relaxing and in one cell of its face, in Ca, CaPN at 1.7 Å (the cut goes through a plane of Ca₂, and leaves it partly filled, with Ca)", "Si₃N₄ ends, before relaxing and in one cell of its face, in Si, SiN at 0.7 Å, N₄ at 1.2 Å, Si at 1.7 Å (the cut goes through a plane of Si₂, and leaves it partly filled, with Si)"], "other_endings": ["in the same DFT with Si₃N₄ ending in N₂, Si₂N at 0.5 Å, Si at 1.1 Å, Si at 1.7 Å (the cut goes through a plane of N₄, and leaves it partly filled, with N₂), which ranks 1.34 J/m² behind: valence offset −2.15 eV, conduction offset +2.37 eV, dipole +4.00 eV and work of separation 1.24 J/m², with a bare ionisation energy of 8.33 eV for Si₃N₄ and N–Ca nearest across (its joined cell's furthest atom, of Ca, moved 2.68 Å; less sure, for next to no gap in the joined cell, a rearranged joined cell, a rearranged bare slab and the start of a reaction or of mixing)"], "bonding": "shortest distance across 1.65 Å (Si–N, the film's atom first); contacts within 1.17 times their covalent radii and 0.7 Å of both atoms' shortest: Si–N 0.8 per nm² at 1.65 Å, Si–P 1.6 per nm² at 2.15–2.26 Å, N–Ca 10.4 per nm² at 2.30–2.89 Å, Si–Ca 1.6 per nm² at 3.06–3.07 Å", "structure": {"cell_A": [[9.395, 0.0, 0.0], [0.0, 13.286, 0.0], [0.0, 0.0, 56.0]], "symbols": "Ca Ca P N Ca Ca Ca P N Ca Ca Ca P N Ca Ca Ca P N Ca Ca Ca P N Ca Ca Ca P N Ca Ca Ca P N Ca Ca Ca P N Ca Ca Ca P N Ca Ca Ca P N Ca Ca Ca P N Ca Ca Ca P N Ca Ca Ca P N Ca Ca Ca P N Ca Ca Ca P N Ca Ca Ca P N Ca Ca Ca P N Ca Ca Ca P N Ca Ca Ca P N Ca Ca Ca P N Ca Ca Ca P N Ca Ca Ca P N Ca Ca Ca P N Ca Ca Ca P N Ca Ca Ca P N Ca Ca Ca P N Ca Ca Ca P N Ca Ca Ca P N Ca Si Si N N N N N Si Si Si Si N N N N N N Si Si Si Si N N N N N Si Si Si Si N N N N N Si Si Si Si N N N N N N Si Si Si Si N N N N N Si Si Si Si N N N N N Si Si Si Si N N N N N N Si Si Si Si N N N N N Si Si Si Si N N N N N Si Si Si Si N N N N N N Si Si Si Si N N N N N Si Si Si Si N N N N N Si Si Si Si N N N N N N Si Si Si Si N N N N N Si Si Si Si N N N N N Si Si Si Si N N N N N N Si Si Si Si N N N N N Si Si Si Si N N N N N Si Si Si Si N N N N N N Si Si Si Si N N N N N Si Si Si Si N N N N N Si Si Si Si N N N N N N Si Si Si Si N N N N N Si Si Si Si N N N N N Si Si Si Si N N N N N N Si Si Si Si N N N N N Si Si", "substrate_atoms": 140, "positions_from_the_learned_potential_A": [[2.34, 5.43, 6.67], [9.39, 3.08, 7.7], [9.39, 13.17, 8.02], [2.34, 3.47, 7.73], [2.35, 1.42, 9.19], [2.35, 4.7, 9.7], [9.39, 0.04, 11.1], [9.39, 3.27, 11.16], [2.35, 13.27, 11.09], [2.35, 4.98, 12.74], [2.35, 1.66, 12.74], [0.0, 3.32, 14.4], [0.0, 0.0, 14.4], [2.35, 3.32, 14.4], [2.35, 1.66, 16.06], [2.35, 4.98, 16.06], [0.0, 0.0, 17.72], [0.0, 3.32, 17.72], [2.35, 0.0, 17.72], [2.35, 4.98, 19.38], [2.35, 1.66, 19.38], [0.0, 3.32, 21.04], [0.0, 0.0, 21.04], [2.35, 3.32, 21.04], [2.35, 1.66, 22.7], [2.35, 4.98, 22.7], [0.05, 0.24, 24.31], [0.04, 3.36, 24.16], [2.35, 0.09, 24.49], [1.92, 4.98, 26.16], [3.06, 1.93, 26.16], [0.19, 2.27, 28.24], [9.02, 12.78, 27.54], [2.26, 3.47, 28.01], [2.11, 7.59, 28.79], [2.34, 12.08, 6.67], [9.39, 9.73, 7.7], [9.39, 6.52, 8.02], [2.34, 10.11, 7.73], [2.35, 8.06, 9.19], [2.35, 11.34, 9.7], [9.39, 6.69, 11.1], [9.39, 9.92, 11.16], [2.35, 6.62, 11.09], [2.35, 11.63, 12.74], [2.35, 8.3, 12.74], [0.0, 9.96, 14.4], [0.0, 6.64, 14.4], [2.35, 9.96, 14.4], [2.35, 8.3, 16.06], [2.35, 11.63, 16.06], [0.0, 6.64, 17.72], [0.0, 9.96, 17.72], [2.35, 6.64, 17.72], [2.35, 11.63, 19.38], [2.35, 8.3, 19.38], [0.0, 9.96, 21.04], [0.0, 6.64, 21.04], [2.35, 9.96, 21.04], [2.35, 8.3, 22.7], [2.35, 11.63, 22.7], [9.35, 6.63, 24.19], [9.36, 9.97, 24.16], [2.34, 6.63, 24.4], [2.2, 11.91, 26.38], [2.0, 8.53, 25.75], [9.15, 9.71, 27.85], [9.35, 6.77, 27.15], [2.19, 9.86, 27.73], [2.36, 10.65, 29.92], [7.04, 5.43, 6.67], [4.69, 3.08, 7.7], [4.69, 13.17, 8.02], [7.04, 3.47, 7.73], [7.05, 1.42, 9.19], [7.05, 4.7, 9.7], [4.7, 0.04, 11.1], [4.69, 3.27, 11.16], [7.04, 13.27, 11.09], [7.05, 4.98, 12.74], [7.05, 1.66, 12.74], [4.7, 3.32, 14.4], [4.7, 0.0, 14.4], [7.05, 3.32, 14.4], [7.05, 1.66, 16.06], [7.05, 4.98, 16.06], [4.7, 0.0, 17.72], [4.7, 3.32, 17.72], [7.05, 0.0, 17.72], [7.05, 4.98, 19.38], [7.05, 1.66, 19.38], [4.7, 3.32, 21.04], [4.7, 0.0, 21.04], [7.05, 3.32, 21.04], [7.05, 1.66, 22.7], [7.05, 4.98, 22.7], [4.7, 13.14, 24.3], [4.76, 3.34, 24.2], [7.12, 0.02, 24.3], [7.33, 4.73, 26.01], [6.9, 1.58, 26.06], [6.13, 2.14, 29.16], [4.79, 13.27, 27.2], [7.6, 3.17, 27.73], [8.25, 4.96, 29.19], [7.04, 12.08, 6.67], [4.69, 9.73, 7.7], [4.69, 6.52, 8.02], [7.04, 10.11, 7.73], [7.05, 8.06, 9.19], [7.05, 11.34, 9.7], [4.7, 6.69, 11.1], [4.69, 9.92, 11.16], [7.04, 6.62, 11.09], [7.05, 11.63, 12.74], [7.05, 8.3, 12.74], [4.7, 9.96, 14.4], [4.7, 6.64, 14.4], [7.05, 9.96, 14.4], [7.05, 8.3, 16.06], [7.05, 11.63, 16.06], [4.7, 6.64, 17.72], [4.7, 9.96, 17.72], [7.05, 6.64, 17.72], [7.05, 11.63, 19.38], [7.05, 8.3, 19.38], [4.7, 9.96, 21.04], [4.7, 6.64, 21.04], [7.05, 9.96, 21.04], [7.05, 8.3, 22.7], [7.05, 11.63, 22.7], [4.68, 6.54, 24.48], [4.63, 9.97, 24.14], [7.01, 6.59, 24.35], [7.16, 11.42, 25.7], [7.06, 8.12, 26.14], [4.56, 9.91, 27.1], [4.93, 7.13, 27.77], [6.85, 10.06, 27.42], [6.45, 11.78, 28.78], [4.31, 6.05, 49.33], [4.01, 2.79, 48.64], [2.39, 2.76, 49.16], [4.39, 4.51, 48.79], [4.92, 1.52, 48.98], [6.23, 11.51, 48.78], [7.39, 0.81, 48.43], [7.52, 12.51, 48.14], [8.33, 1.94, 47.62], [4.4, 4.67, 46.99], [5.92, 1.45, 47.66], [6.98, 2.72, 46.93], [4.16, 3.02, 46.82], [7.8, 12.22, 46.47], [9.37, 1.2, 46.45], [2.72, 0.82, 46.42], [5.49, 0.39, 46.3], [7.07, 4.12, 45.97], [2.87, 2.44, 45.91], [6.75, 13.0, 45.37], [9.15, 1.36, 44.77], [6.07, 11.84, 44.32], [7.6, 0.77, 44.34], [6.73, 4.0, 44.25], [2.9, 2.33, 44.19], [4.01, 4.85, 43.87], [5.66, 5.18, 43.58], [8.02, 3.51, 43.22], [3.32, 3.51, 43.02], [7.23, 0.75, 42.66], [5.58, 0.42, 42.37], [7.59, 2.33, 42.05], [8.3, 12.86, 41.99], [2.93, 0.75, 41.9], [4.49, 2.98, 41.87], [4.48, 1.34, 41.43], [5.21, 4.15, 40.85], [7.59, 2.47, 40.33], [2.38, 4.15, 40.31], [3.9, 4.91, 40.03], [7.47, 0.86, 39.76], [4.71, 1.18, 39.72], [6.28, 3.4, 39.72], [5.91, 11.93, 39.69], [2.34, 2.7, 39.41], [3.94, 6.37, 39.13], [6.03, 0.25, 39.11], [3.65, 1.94, 38.6], [6.04, 3.56, 38.01], [2.93, 0.77, 37.57], [4.5, 2.97, 37.55], [3.6, 6.22, 37.45], [6.03, 0.11, 37.39], [7.15, 2.63, 37.07], [8.8, 2.96, 36.78], [4.89, 5.73, 36.42], [6.45, 1.3, 36.22], [4.1, 2.96, 35.86], [2.45, 2.63, 35.57], [4.52, 4.53, 35.24], [5.16, 1.77, 35.17], [6.05, 11.83, 35.1], [7.62, 0.77, 35.1], [7.6, 12.42, 34.67], [8.32, 1.94, 34.07], [4.46, 4.64, 33.53], [5.48, 1.9, 33.48], [7.03, 2.65, 33.17], [4.31, 3.04, 33.0], [1.53, 3.41, 32.95], [3.12, 5.54, 32.97], [2.63, 0.85, 32.59], [5.45, 0.53, 32.44], [7.28, 3.9, 32.01], [2.86, 2.52, 32.35], [6.78, 12.96, 31.8], [9.0, 1.42, 31.31], [5.77, 11.79, 31.06], [7.72, 0.45, 30.57], [6.51, 3.96, 30.48], [2.86, 2.38, 30.61], [3.83, 4.92, 30.25], [5.41, 5.16, 30.72], [2.61, 3.78, 29.59], [7.45, 10.48, 49.33], [7.14, 7.22, 48.64], [5.52, 7.19, 49.16], [7.52, 8.94, 48.79], [8.05, 5.95, 48.98], [9.36, 2.66, 48.78], [1.12, 5.24, 48.43], [1.26, 3.65, 48.14], [2.06, 6.37, 47.62], [7.53, 9.1, 46.99], [9.05, 5.88, 47.66], [0.72, 7.15, 46.93], [7.29, 7.45, 46.82], [1.54, 3.36, 46.47], [3.11, 5.63, 46.45], [5.85, 5.25, 46.42], [8.62, 4.82, 46.3], [0.8, 8.55, 45.97], [6.0, 6.86, 45.91], [0.49, 4.14, 45.37], [2.89, 5.78, 44.77], [9.2, 2.98, 44.32], [1.34, 5.2, 44.34], [0.47, 8.43, 44.25], [6.03, 6.76, 44.19], [7.15, 9.28, 43.87], [8.8, 9.61, 43.58], [1.75, 7.94, 43.22], [6.45, 7.94, 43.02], [0.97, 5.18, 42.66], [8.71, 4.84, 42.37], [1.33, 6.75, 42.05], [2.03, 4.0, 41.99], [6.07, 5.18, 41.9], [7.62, 7.41, 41.87], [7.61, 5.77, 41.43], [8.34, 8.58, 40.85], [1.33, 6.9, 40.33], [5.51, 8.58, 40.31], [7.04, 9.34, 40.03], [1.21, 5.29, 39.76], [7.84, 5.61, 39.72], [0.01, 7.83, 39.72], [9.04, 3.08, 39.69], [5.47, 7.13, 39.41], [7.08, 10.8, 39.13], [9.16, 4.68, 39.11], [6.78, 6.37, 38.6], [9.17, 7.99, 38.01], [6.06, 5.2, 37.57], [7.63, 7.4, 37.55], [6.73, 10.65, 37.45], [9.16, 4.54, 37.39], [0.88, 7.06, 37.07], [2.53, 7.39, 36.78], [8.02, 10.15, 36.42], [0.19, 5.73, 36.22], [7.23, 7.39, 35.86], [5.58, 7.06, 35.57], [7.66, 8.96, 35.24], [8.3, 6.22, 35.17], [9.17, 2.99, 35.1], [1.36, 5.2, 35.08], [1.32, 3.56, 34.65], [2.08, 6.35, 34.06], [7.6, 9.08, 33.54], [8.66, 6.36, 33.49], [0.8, 7.09, 33.13], [7.47, 7.48, 32.99], [4.7, 7.8, 32.99], [6.24, 9.96, 32.99], [5.8, 5.21, 32.59], [8.58, 4.97, 32.49], [1.21, 8.2, 31.85], [6.03, 6.91, 32.39], [0.48, 4.09, 31.78], [2.73, 5.72, 31.29], [8.85, 3.03, 30.95], [1.41, 4.87, 30.58], [0.44, 8.52, 30.35], [5.94, 6.8, 30.67], [7.01, 9.3, 30.31], [8.61, 9.53, 30.8], [5.74, 8.16, 29.61], [1.18, 1.62, 49.33], [0.88, 11.64, 48.64], [8.65, 11.62, 49.16], [1.25, 0.08, 48.79], [1.79, 10.38, 48.98], [3.1, 7.09, 48.78], [4.26, 9.67, 48.43], [4.39, 8.08, 48.14], [5.19, 10.8, 47.62], [1.26, 0.24, 46.99], [2.78, 10.31, 47.66], [3.85, 11.57, 46.93], [1.02, 11.88, 46.82], [4.67, 7.79, 46.47], [6.24, 10.06, 46.45], [8.98, 9.67, 46.42], [2.36, 9.25, 46.3], [3.94, 12.97, 45.97], [9.13, 11.29, 45.91], [3.62, 8.57, 45.37], [6.02, 10.21, 44.77], [2.94, 7.41, 44.32], [4.47, 9.62, 44.34], [3.6, 12.86, 44.25], [9.16, 11.18, 44.19], [0.88, 0.42, 43.87], [2.53, 0.75, 43.58], [4.89, 12.37, 43.22], [0.19, 12.37, 43.02], [4.1, 9.61, 42.66], [2.45, 9.27, 42.37], [4.46, 11.18, 42.05], [5.16, 8.43, 41.99], [9.2, 9.61, 41.9], [1.36, 11.84, 41.87], [1.34, 10.2, 41.43], [2.08, 13.01, 40.85], [4.46, 11.33, 40.33], [8.64, 13.01, 40.31], [0.77, 0.48, 40.03], [4.34, 9.72, 39.76], [1.58, 10.04, 39.72], [3.15, 12.26, 39.72], [2.77, 7.5, 39.69], [8.6, 11.55, 39.41], [0.81, 1.94, 39.13], [2.9, 9.11, 39.11], [0.51, 10.8, 38.6], [2.91, 12.42, 38.01], [9.19, 9.63, 37.57], [1.37, 11.83, 37.55], [0.47, 1.79, 37.45], [2.9, 8.97, 37.39], [4.01, 11.49, 37.07], [5.66, 11.82, 36.78], [1.75, 1.3, 36.42], [3.32, 10.16, 36.22], [0.97, 11.82, 35.86], [8.71, 11.49, 35.57], [1.38, 0.11, 35.23], [2.03, 10.63, 35.16], [2.91, 7.41, 35.09], [4.5, 9.62, 35.1], [4.46, 7.99, 34.67], [5.2, 10.78, 34.08], [1.33, 0.25, 33.51], [2.39, 10.79, 33.48], [3.94, 11.5, 33.16], [1.19, 11.91, 32.96], [7.81, 12.25, 32.97], [9.35, 1.14, 32.97], [8.89, 9.68, 32.56], [2.36, 9.42, 32.43], [4.32, 12.59, 31.86], [9.13, 11.37, 32.36], [3.68, 8.49, 31.81], [5.89, 10.14, 31.32], [2.63, 7.37, 31.08], [4.57, 9.29, 30.58], [3.33, 12.66, 30.5], [9.09, 11.25, 30.58], [0.78, 0.61, 30.32], [2.41, 0.71, 30.78], [9.04, 12.77, 29.71]], "relaxed_positions_A": [[2.34, 5.43, 6.67], [9.39, 3.08, 7.7], [9.39, 13.17, 8.02], [2.34, 3.47, 7.73], [2.35, 1.42, 9.19], [2.35, 4.7, 9.7], [9.39, 0.04, 11.1], [9.39, 3.27, 11.16], [2.35, 13.27, 11.09], [2.35, 4.98, 12.74], [2.35, 1.66, 12.74], [0.0, 3.32, 14.4], [0.0, 0.0, 14.4], [2.35, 3.32, 14.4], [2.35, 1.66, 16.06], [2.35, 4.98, 16.06], [0.0, 0.0, 17.72], [0.0, 3.32, 17.72], [2.35, 0.0, 17.72], [2.35, 4.98, 19.38], [2.35, 1.66, 19.38], [0.0, 3.32, 21.04], [0.0, 0.0, 21.04], [2.35, 3.32, 21.04], [2.35, 1.66, 22.7], [2.35, 4.98, 22.7], [0.03, 0.19, 24.29], [0.06, 3.32, 24.25], [2.35, 0.09, 24.51], [1.98, 5.0, 26.17], [3.05, 1.91, 26.11], [0.21, 2.24, 27.95], [9.02, 12.73, 27.58], [2.25, 3.47, 28.03], [2.1, 7.59, 28.8], [2.34, 12.08, 6.67], [9.39, 9.73, 7.7], [9.39, 6.52, 8.02], [2.34, 10.11, 7.73], [2.35, 8.06, 9.19], [2.35, 11.34, 9.7], [9.39, 6.69, 11.1], [9.39, 9.92, 11.16], [2.35, 6.62, 11.09], [2.35, 11.63, 12.74], [2.35, 8.3, 12.74], [0.0, 9.96, 14.4], [0.0, 6.64, 14.4], [2.35, 9.96, 14.4], [2.35, 8.3, 16.06], [2.35, 11.63, 16.06], [0.0, 6.64, 17.72], [0.0, 9.96, 17.72], [2.35, 6.64, 17.72], [2.35, 11.63, 19.38], [2.35, 8.3, 19.38], [0.0, 9.96, 21.04], [0.0, 6.64, 21.04], [2.35, 9.96, 21.04], [2.35, 8.3, 22.7], [2.35, 11.63, 22.7], [9.34, 6.61, 24.22], [9.34, 9.97, 24.21], [2.34, 6.63, 24.41], [2.22, 11.88, 26.35], [2.0, 8.52, 25.75], [9.16, 9.69, 27.81], [9.36, 6.75, 27.16], [2.2, 9.82, 27.75], [2.36, 10.67, 29.88], [7.04, 5.43, 6.67], [4.69, 3.08, 7.7], [4.69, 13.17, 8.02], [7.04, 3.47, 7.73], [7.05, 1.42, 9.19], [7.05, 4.7, 9.7], [4.7, 0.04, 11.1], [4.69, 3.27, 11.16], [7.04, 13.27, 11.09], [7.05, 4.98, 12.74], [7.05, 1.66, 12.74], [4.7, 3.32, 14.4], [4.7, 0.0, 14.4], [7.05, 3.32, 14.4], [7.05, 1.66, 16.06], [7.05, 4.98, 16.06], [4.7, 0.0, 17.72], [4.7, 3.32, 17.72], [7.05, 0.0, 17.72], [7.05, 4.98, 19.38], [7.05, 1.66, 19.38], [4.7, 3.32, 21.04], [4.7, 0.0, 21.04], [7.05, 3.32, 21.04], [7.05, 1.66, 22.7], [7.05, 4.98, 22.7], [4.69, 13.12, 24.29], [4.79, 3.33, 24.23], [7.1, 0.0, 24.32], [7.29, 4.76, 26.02], [6.83, 1.61, 26.0], [6.11, 2.17, 29.12], [4.77, 13.26, 27.23], [7.59, 3.16, 27.72], [8.3, 4.89, 29.16], [7.04, 12.08, 6.67], [4.69, 9.73, 7.7], [4.69, 6.52, 8.02], [7.04, 10.11, 7.73], [7.05, 8.06, 9.19], [7.05, 11.34, 9.7], [4.7, 6.69, 11.1], [4.69, 9.92, 11.16], [7.04, 6.62, 11.09], [7.05, 11.63, 12.74], [7.05, 8.3, 12.74], [4.7, 9.96, 14.4], [4.7, 6.64, 14.4], [7.05, 9.96, 14.4], [7.05, 8.3, 16.06], [7.05, 11.63, 16.06], [4.7, 6.64, 17.72], [4.7, 9.96, 17.72], [7.05, 6.64, 17.72], [7.05, 11.63, 19.38], [7.05, 8.3, 19.38], [4.7, 9.96, 21.04], [4.7, 6.64, 21.04], [7.05, 9.96, 21.04], [7.05, 8.3, 22.7], [7.05, 11.63, 22.7], [4.68, 6.56, 24.44], [4.63, 9.97, 24.17], [7.01, 6.59, 24.37], [7.1, 11.43, 25.75], [7.06, 8.1, 26.15], [4.54, 9.88, 27.12], [4.91, 7.11, 27.79], [6.81, 10.01, 27.51], [6.45, 11.79, 28.81], [4.32, 6.08, 49.37], [4.02, 2.81, 48.68], [2.4, 2.79, 49.2], [4.4, 4.54, 48.83], [4.93, 1.54, 49.02], [6.24, 11.54, 48.82], [7.4, 0.84, 48.47], [7.53, 12.54, 48.18], [8.34, 1.97, 47.66], [4.41, 4.69, 47.03], [5.93, 1.48, 47.7], [6.99, 2.74, 46.97], [4.17, 3.05, 46.86], [7.81, 12.24, 46.5], [9.38, 1.23, 46.49], [2.73, 0.84, 46.46], [5.5, 0.42, 46.34], [7.08, 4.14, 46.01], [2.88, 2.46, 45.94], [6.76, 13.02, 45.41], [9.16, 1.38, 44.81], [6.08, 11.86, 44.36], [7.61, 0.79, 44.38], [6.74, 4.03, 44.29], [2.91, 2.35, 44.23], [4.02, 4.87, 43.91], [5.67, 5.2, 43.62], [8.03, 3.54, 43.26], [3.33, 3.54, 43.06], [7.24, 0.77, 42.7], [5.59, 0.44, 42.41], [7.6, 2.35, 42.09], [8.31, 12.89, 42.03], [2.94, 0.78, 41.94], [4.5, 3.01, 41.91], [4.49, 1.37, 41.47], [5.22, 4.18, 40.88], [7.6, 2.49, 40.37], [2.39, 4.18, 40.35], [3.91, 4.94, 40.07], [7.48, 0.88, 39.8], [4.72, 1.21, 39.76], [6.29, 3.42, 39.76], [5.92, 11.96, 39.72], [2.35, 2.72, 39.45], [3.95, 6.39, 39.17], [6.04, 0.28, 39.15], [3.66, 1.96, 38.64], [6.05, 3.58, 38.05], [2.94, 0.79, 37.61], [4.51, 2.99, 37.59], [3.61, 6.24, 37.49], [6.04, 0.14, 37.43], [7.16, 2.66, 37.11], [8.81, 2.99, 36.82], [4.9, 5.75, 36.46], [6.46, 1.32, 36.26], [4.11, 2.99, 35.9], [2.46, 2.65, 35.61], [4.53, 4.56, 35.28], [5.17, 1.8, 35.22], [6.06, 11.86, 35.14], [7.64, 0.79, 35.14], [7.6, 12.45, 34.7], [8.33, 1.96, 34.1], [4.48, 4.67, 33.56], [5.5, 1.92, 33.51], [7.04, 2.66, 33.2], [4.31, 3.06, 33.05], [1.54, 3.43, 33.0], [3.12, 5.57, 33.0], [2.64, 0.87, 32.62], [5.46, 0.54, 32.49], [7.35, 3.87, 31.98], [2.87, 2.54, 32.38], [6.79, 12.98, 31.83], [9.01, 1.44, 31.32], [5.78, 11.82, 31.1], [7.73, 0.46, 30.6], [6.52, 3.97, 30.49], [2.86, 2.4, 30.65], [3.84, 4.92, 30.28], [5.43, 5.18, 30.73], [2.61, 3.79, 29.61], [7.46, 10.5, 49.37], [7.15, 7.24, 48.68], [5.53, 7.22, 49.2], [7.53, 8.97, 48.83], [8.06, 5.97, 49.02], [9.37, 2.68, 48.82], [1.13, 5.27, 48.47], [1.27, 3.68, 48.18], [2.07, 6.39, 47.66], [7.54, 9.12, 47.03], [9.06, 5.9, 47.7], [0.73, 7.17, 46.97], [7.3, 7.48, 46.86], [1.55, 3.38, 46.5], [3.12, 5.66, 46.49], [5.86, 5.27, 46.46], [8.63, 4.85, 46.34], [0.81, 8.57, 46.01], [6.01, 6.89, 45.94], [0.5, 4.16, 45.41], [2.9, 5.81, 44.81], [9.21, 3.01, 44.36], [1.35, 5.22, 44.38], [0.48, 8.46, 44.29], [6.04, 6.78, 44.23], [7.16, 9.3, 43.91], [8.81, 9.63, 43.62], [1.76, 7.96, 43.26], [6.46, 7.97, 43.06], [0.98, 5.2, 42.7], [8.72, 4.87, 42.41], [1.34, 6.78, 42.09], [2.04, 4.03, 42.03], [6.08, 5.21, 41.94], [7.63, 7.44, 41.91], [7.62, 5.8, 41.47], [8.35, 8.61, 40.88], [1.34, 6.92, 40.37], [5.52, 8.61, 40.35], [7.05, 9.36, 40.07], [1.22, 5.31, 39.8], [7.85, 5.64, 39.76], [0.02, 7.85, 39.76], [9.05, 3.1, 39.72], [5.48, 7.15, 39.45], [7.09, 10.82, 39.17], [9.17, 4.71, 39.15], [6.79, 6.39, 38.64], [9.18, 8.01, 38.05], [6.07, 5.22, 37.61], [7.64, 7.42, 37.59], [6.74, 10.67, 37.49], [9.17, 4.57, 37.43], [0.89, 7.09, 37.11], [2.54, 7.42, 36.82], [8.03, 10.18, 36.46], [0.2, 5.75, 36.26], [7.24, 7.42, 35.9], [5.59, 7.08, 35.61], [7.66, 8.99, 35.28], [8.32, 6.25, 35.21], [9.18, 3.0, 35.14], [1.37, 5.22, 35.13], [1.33, 3.59, 34.69], [2.08, 6.37, 34.09], [7.6, 9.11, 33.56], [8.66, 6.38, 33.52], [0.81, 7.1, 33.16], [7.47, 7.5, 33.03], [4.71, 7.83, 33.02], [6.24, 9.99, 33.03], [5.8, 5.23, 32.61], [8.58, 4.99, 32.54], [1.22, 8.22, 31.87], [6.03, 6.93, 32.4], [0.49, 4.13, 31.82], [2.75, 5.73, 31.31], [8.82, 3.06, 31.05], [1.42, 4.88, 30.61], [0.45, 8.55, 30.37], [5.94, 6.83, 30.68], [7.03, 9.31, 30.36], [8.63, 9.55, 30.83], [5.76, 8.19, 29.58], [1.19, 1.65, 49.37], [0.89, 11.67, 48.68], [8.66, 11.65, 49.2], [1.26, 0.11, 48.83], [1.8, 10.4, 49.02], [3.11, 7.11, 48.82], [4.27, 9.7, 48.47], [4.4, 8.11, 48.18], [5.2, 10.82, 47.66], [1.27, 0.26, 47.03], [2.79, 10.33, 47.7], [3.86, 11.6, 46.97], [1.03, 11.91, 46.86], [4.68, 7.81, 46.5], [6.25, 10.09, 46.49], [8.99, 9.7, 46.46], [2.37, 9.28, 46.34], [3.95, 13.0, 46.01], [9.14, 11.32, 45.94], [3.63, 8.59, 45.41], [6.03, 10.24, 44.81], [2.95, 7.44, 44.36], [4.48, 9.65, 44.38], [3.61, 12.88, 44.29], [9.17, 11.21, 44.23], [0.89, 0.44, 43.91], [2.54, 0.77, 43.62], [4.9, 12.39, 43.26], [0.2, 12.39, 43.06], [4.11, 9.63, 42.7], [2.46, 9.3, 42.41], [4.47, 11.21, 42.09], [5.17, 8.46, 42.03], [9.21, 9.64, 41.94], [1.37, 11.86, 41.91], [1.35, 10.23, 41.47], [2.09, 13.03, 40.88], [4.47, 11.35, 40.37], [8.65, 13.04, 40.35], [0.78, 0.51, 40.07], [4.35, 9.74, 39.8], [1.59, 10.07, 39.76], [3.16, 12.28, 39.76], [2.78, 7.53, 39.72], [8.61, 11.58, 39.45], [0.82, 1.96, 39.17], [2.91, 9.14, 39.15], [0.52, 10.82, 38.64], [2.92, 12.44, 38.05], [9.2, 9.65, 37.61], [1.38, 11.85, 37.59], [0.48, 1.81, 37.49], [2.91, 8.99, 37.43], [4.02, 11.51, 37.11], [5.67, 11.85, 36.82], [1.76, 1.32, 36.46], [3.33, 10.18, 36.26], [0.98, 11.85, 35.9], [8.72, 11.51, 35.61], [1.38, 0.13, 35.27], [2.05, 10.67, 35.2], [2.92, 7.43, 35.13], [4.51, 9.64, 35.15], [4.47, 8.01, 34.7], [5.21, 10.8, 34.11], [1.34, 0.27, 33.54], [2.4, 10.8, 33.51], [3.94, 11.51, 33.2], [1.19, 11.93, 33.01], [7.82, 12.28, 33.01], [9.36, 1.17, 33.0], [8.9, 9.7, 32.6], [2.37, 9.43, 32.47], [4.32, 12.61, 31.89], [9.13, 11.39, 32.4], [3.69, 8.51, 31.82], [5.9, 10.16, 31.34], [2.64, 7.4, 31.11], [4.57, 9.31, 30.59], [3.33, 12.67, 30.54], [9.09, 11.28, 30.63], [0.79, 0.65, 30.33], [2.42, 0.73, 30.8], [9.05, 12.79, 29.72]], "largest_force_eV_per_A": 0.053}, "notes_on_the_results": {"warnings": ["Ca₃PN's bare levels, and so the dipole, are those of its partly filled plane, and may be far from a real surface's. So may the line-up, where the crystals hardly bond.", "The slab of Si₃N₄ carries a field, by which its levels are put 0.50 eV lower at the interface than in its middle. The values are less sure for that.", "Alone, the slab of Si₃N₄ has states deep in its gap, as a face that isn't fully reconstructed does. Its bare levels, the dipole and the work may therefore be far from a real surface's, and so may the line-up where the crystals hardly bond.", "The joined cell has rearranged, moving an atom of Ca in Ca₃PN by 2.7 Å, and another search could end elsewhere.", "The crystals have begun to react or mix, and the values include that. These atoms have lost at least half of their shortest bonds to their own crystal, and are bonded to the other: 1 Ca of Ca₃PN (from N to N)."]}, "run_times": ["structure search with the learned potential PET-MAD and D3 (392 atoms): 3,443 s on 16 vCPUs (AMD EPYC).", "r²SCAN+rVV10 potentials and edges of a bulk crystal in our DFT code, 2 runs (5 to 28 atoms): 4 to 8 s each on 16 vCPUs (AMD EPYC).", "HSE06 band edges of a bulk crystal in our DFT code, 2 runs (5 to 28 atoms): 7 to 12 s each on 16 vCPUs (AMD EPYC).", "r²SCAN+rVV10 relaxation of a slab in our DFT code, 6 runs (140 to 392 atoms): 281 to 3,702 s each on 16 vCPUs (Intel Xeon).", "r²SCAN+rVV10 single point of a slab in our DFT code, 5 runs (140 to 392 atoms): 117 to 1,408 s each on 16 vCPUs (Intel Xeon)."]}